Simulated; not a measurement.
{"property": "segregation of a dopant, solute or vacancy to a planar fault", "host": "NiAl", "host_structure": "B2", "fault": "antiphase boundary on (1 1 0), with a shift of 1/2[1 -1 1]", "guest": "Mn on a site of Ni", "series": ["Guests on sites of Ni at the antiphase boundary on (1 1 0), with a shift of 1/2[1 -1 1] in B2 NiAl"], "definition": "A segregation energy is that of the cell with the guest at a site, less that with it at the reference, 11.2 Å from the fault's middle. A negative one means that the fault binds the guest. As the clean fault relaxed, its two sides moved 0.8 Å sideways from the ideal structure's.", "method": "r²SCAN, with plane waves and PAW, in a fixed periodic cell of 144 sites, in which the faults lie 24 Å apart and the guest 8.1 Å from its images. The learned potential PET-MAD, which knows no charge, relaxed 15 starts, with the guest or its neighbours pushed off each site. r²SCAN relaxed every atom, from each ideal site, keeping each start's symmetry. The plane waves faded out smoothly about a cutoff of 480 eV, with Gaussian smearing of 0.2 eV, and energies are taken to zero width. It was relaxed on 3×3×1 k-points, and its energy is on 9×8×2. The DFT code's search for lower electronic states ran on each final structure, on the coarser mesh, and included magnetic ones. PBEsol and RPBE repeated the main sites as single points on r²SCAN's structures, at 360 and 360 eV. The structures were scaled by 0.999 for PBEsol and 1.018 for RPBE, which brings the pure host to that functional's own volume. There is no spin–orbit coupling, and no vibration or temperature. Neighbours are listed out to 3.03 Å, or to 1.22 times the nearest one's distance if that is more.", "known_errors": "These segregation energies haven't been checked against measurements. Wider or longer cells, or denser k-meshes, moved the energies of ten substitutional solutes in nonmagnetic elemental metals by 0.005 eV (5%) on average, and at most by 0.02. Larger cells weren't tried in compounds. A search with three times the starts and no symmetry changed one of 13 cases drawn at random, none of them an interstitial, by over 0.01 eV. That was Ni in TiN, by 0.06, which can leave its site in several directions. A metal's expansion is an estimate, corrected by the finer mesh's stress and a guessed stiffness, and can differ by 0.05 Å from its relaxed structure's.", "doubts": ["Some of these results are doubtful; see the notes after them."], "segregation_energy_on_the_site_nearest_the_fault's_middle_eV": {"r2SCAN": -0.289, "PBEsol": -0.073, "RPBE": -0.152}, "agreement": "The methods agree on the sign. They span 0.216, or 126% of their mean size.", "sites": [{"height_ang": -1.04, "segregation_energy_eV": {"r2SCAN": -0.289, "PBEsol": -0.073, "RPBE": -0.152}, "r2SCAN": {"without_the_guest": {"neighbours_ang": "2 Al at 2.468, 2 Al at 2.477, 2 Al at 2.484, 1 Al at 2.497, 2 Ni at 2.673, 4 Ni at 2.864", "bader_charge_e": -1.8}, "neighbours_ang": "2 Al at 2.526, 1 Al at 2.550, 2 Ni at 2.559, 4 Al at 2.601, 2 Ni at 2.822, 1 Ni at 2.848, 1 Ni at 2.985", "move_off_the_site_ang": 0.14, "bader_charge_e": -0.61, "moment_muB": 3.26, "segregation_on_the_coarser_mesh_eV": -0.267}}, {"height_ang": -3.07, "segregation_energy_eV": {"r2SCAN": 0.06, "PBEsol": -0.028, "RPBE": 0.009}, "r2SCAN": {"without_the_guest": {"neighbours_ang": "2 Al at 2.449, 6 Al at 2.480, 1 Ni at 2.835, 4 Ni at 2.864, 1 Ni at 2.874", "bader_charge_e": -2.0}, "neighbours_ang": "2 Al at 2.524, 6 Al at 2.532, 1 Ni at 2.762, 1 Ni at 2.835, 1 Ni at 2.842, 2 Ni at 2.854, 1 Ni at 2.864", "move_off_the_site_ang": 0.03, "bader_charge_e": -1.01, "moment_muB": 2.93, "segregation_on_the_coarser_mesh_eV": 0.055}}, {"height_ang": -5.08, "segregation_energy_eV": {"r2SCAN": -0.035}, "r2SCAN": {"without_the_guest": {"neighbours_ang": "2 Al at 2.476, 6 Al at 2.484, 1 Ni at 2.835, 2 Ni at 2.864, 3 Ni at 2.874", "bader_charge_e": -1.92}, "neighbours_ang": "3 Al at 2.542, 1 Al at 2.545, 2 Al at 2.551, 2 Al at 2.559, 1 Ni at 2.789, 2 Ni at 2.838, 3 Ni at 2.844", "move_off_the_site_ang": 0.01, "bader_charge_e": -0.8, "moment_muB": 3.12, "segregation_on_the_coarser_mesh_eV": -0.026}}, {"height_ang": -9.14, "segregation_energy_eV": {"r2SCAN": 0.005}, "r2SCAN": {"without_the_guest": {"neighbours_ang": "8 Al at 2.481, 1 Ni at 2.856, 5 Ni at 2.864", "bader_charge_e": -1.93}, "neighbours_ang": "4 Al at 2.539, 4 Al at 2.548, 2 Ni at 2.823, 1 Ni at 2.833, 2 Ni at 2.841, 1 Ni at 2.845", "move_off_the_site_ang": 0.0, "bader_charge_e": -0.86, "moment_muB": 3.06, "segregation_on_the_coarser_mesh_eV": 0.001}}, {"height_ang": -11.16, "role": "the reference", "stands_at_eV": 0.0, "r2SCAN": {"without_the_guest": {"neighbours_ang": "8 Al at 2.480, 6 Ni at 2.864", "bader_charge_e": -1.94}, "neighbours_ang": "4 Al at 2.540, 4 Al at 2.549, 3 Ni at 2.831, 1 Ni at 2.834, 2 Ni at 2.845", "move_off_the_site_ang": 0.0, "bader_charge_e": -0.86, "moment_muB": 3.07}}], "relaxation_volume_at_the_reference_from_the_cell's_pressure_r2SCAN_ang3": 4.5, "clean_fault_r2SCAN": {"energy_mJ_per_m2": 550, "expansion_along_the_normal_ang": 0.09, "volume_for_each_site_ang3": 11.79}, "perfect_crystal_r2SCAN": {"space_group": "Pm-3m (221)", "unstrained_cell_to_which_the_indices_refer": {"a_ang": 2.864, "b_ang": 2.864, "c_ang": 2.864, "alpha": 90.0, "beta": 90.0, "gamma": 90.0}, "bulk_modulus_at_fixed_shape_and_sites_GPa": 176}, "structures_r2SCAN": {"about": "The atoms are those nearest the guest, in Å from it, with z along the fault's normal.", "cell_ang": [[0.0, 8.1, 0.0], [-8.592, 0.0, 0.0], [-1.432, -2.842, 24.389]], "at_a_height_of_-1.04_ang": ["Mn 0.000 0.000 0.000", "Al 1.501 -2.026 -0.148", "Al -1.499 -2.028 -0.147", "Al 0.003 1.420 2.118", "Ni -1.418 -0.675 2.019", "Ni 1.423 -0.673 2.019", "Al -1.441 2.159 -0.134", "Al 1.444 2.158 -0.133", "Al 1.455 0.087 -2.157", "Al -1.453 0.087 -2.159", "Ni -2.817 0.081 -0.106", "Ni 2.821 0.082 -0.105", "Ni 0.000 -1.928 -2.096", "Ni 0.001 2.101 -2.121", "Al 0.003 -2.683 2.054", "Al -2.842 1.350 2.062", "Al 2.848 1.350 2.062", "Ni 0.002 -3.964 -0.107", "Ni -2.875 -1.941 -2.146", "Ni 2.879 -1.941 -2.146", "Al 0.003 -0.663 4.037", "Ni 2.869 2.112 -2.127", "Ni -2.868 2.112 -2.128", "Ni 0.001 0.115 -4.156", "Ni -1.445 3.418 2.029", "Ni 1.450 3.418 2.029", "Al -2.883 -2.697 2.072", "Al 2.889 -2.697 2.071", "Ni -1.437 1.364 4.069", "Ni 1.442 1.365 4.069"], "at_the_reference": ["Mn 0.000 0.000 0.000", "Al 1.470 -2.071 0.002", "Al -1.469 -2.070 0.001", "Al 1.469 2.072 0.001", "Al -1.469 2.073 0.000", "Al -1.468 0.000 2.082", "Al 1.469 0.000 2.083", "Al 1.470 0.003 -2.082", "Al -1.471 0.003 -2.083", "Ni 0.000 -1.995 -2.006", "Ni 0.000 1.996 2.007", "Ni 0.000 2.000 -2.006", "Ni 0.000 -2.000 2.008", "Ni 2.845 0.001 0.004", "Ni -2.845 0.002 0.002", "Ni 0.000 -4.049 0.003", "Ni 2.874 -2.028 -2.040", "Ni -2.874 -2.028 -2.040", "Ni 2.874 2.029 2.040", "Ni -2.874 2.029 2.040", "Ni -2.874 -2.032 2.041", "Ni 2.875 2.033 -2.041", "Ni 2.875 -2.032 2.041", "Ni -2.875 2.034 -2.041", "Ni -0.001 0.007 4.073", "Ni 0.001 0.006 -4.078"]}, "notes_on_the_results": {"doubts": ["In PBEsol the largest moments at the main sites are 1.37, 2.51 and 0.97 μB, unlike r²SCAN's, so its energies are of another magnetic state."]}, "run_times": ["r²SCAN relaxation of the perfect crystal, in the DFT code (2 atoms): 16 s on 8 vCPUs (AMD EPYC).", "a search of a boundary's structures on the learned potential PET-MAD (24 atoms): 40 s on 16 vCPUs (AMD EPYC).", "r²SCAN relaxation of a fault, with single points of it and of the perfect crystal, in the DFT code (24 atoms): 543 s on 16 vCPUs (AMD EPYC).", "a search of a guest's sites and forms on the learned potential PET-MAD (144 atoms): 35 s on 16 vCPUs (Intel Xeon).", "r²SCAN runs of the wide cell without a guest, in the DFT code, 2 runs (144 atoms): 253 to 497 s each on 16 vCPUs (AMD EPYC).", "r²SCAN relaxation and single point of a guest at one site, in the DFT code, 4 runs (144 atoms): 61 to 75 s each on one H200.", "r²SCAN relaxation and single point of a guest at one site, in the DFT code (144 atoms): 70 s on one H100.", "PBEsol search for the perfect crystal's volume, in the DFT code (2 atoms): 5 s on 8 vCPUs (AMD EPYC).", "PBEsol single points on r²SCAN's structures, in the DFT code, 3 runs (144 atoms): 511 to 1,619 s each on 32 vCPUs (AMD EPYC, Intel Xeon).", "RPBE search for the perfect crystal's volume, in the DFT code (2 atoms): 7 s on 8 vCPUs (AMD EPYC).", "RPBE single points on r²SCAN's structures, in the DFT code, 3 runs (144 atoms): 525 to 829 s each on 32 vCPUs (Intel Xeon)."]}